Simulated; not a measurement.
{"formula": "Mg2(Se2O5)(SeO3)", "space_group": "P-1", "property": "Bader charges", "method": {"name": "r²SCAN, with Bader's analysis of the density", "program": "our DFT code", "known_error": "In our tests on over 100 crystals, our DFT code's and VASP's mean charges of an element differed by 0.01 e in the median, and by about 0.3 e at most, in perchlorates, where our DFT code's match a calculation with all the electrons."}, "notes": ["Sites are numbered by element in the order of the structure's list, and are given only where an element's atoms differ by 0.05 e or more.", "A Bader charge is not an oxidation state: in a salt it's usually smaller, and in an alloy it also counts how the atoms share the space.", "Our own script averages the atoms' charges, and gives any maximum of the density on a bond between two like atoms of a non-metal or metalloid to those atoms.", "The remaining notes are on the crystal's structure and ground state.", "The gap in r²SCAN is typically 20 to 30% too narrow, by our tests."], "caution": "The crystal's structure or ground state is in some doubt; see the notes after the results.", "values": {"mean_charges_e": {"Mg": 1.78, "Se": 2.07, "O": -1.22}, "charges_of_unlike_sites_e": {"O1": -1.07, "O2": -1.27, "O3": -1.3, "O4": -1.26, "O5": -1.19, "O6": -1.29, "O7": -1.19, "O8": -1.21}, "mean_basin_volumes_Å3": {"Mg": 4.9, "Se": 14.6, "O": 14.5}}, "structure": {"cell": {"a": 5.707, "b": 8.002, "c": 7.457, "alpha": 92.53, "beta": 91.36, "gamma": 87.72}, "sites": [["Mg", "2i", 0.1673, 0.3202, 0.012], ["Mg", "2i", 0.1768, 0.5427, 0.6588], ["Se", "2i", 0.3025, 0.1906, 0.4138], ["Se", "2i", 0.1825, 0.9297, 0.7534], ["Se", "2i", 0.3359, 0.6815, 0.2343], ["O", "2i", 0.1115, 0.0241, 0.3336], ["O", "2i", 0.1059, 0.3394, 0.4886], ["O", "2i", 0.106, 0.5543, 0.1596], ["O", "2i", 0.1266, 0.7457, 0.8461], ["O", "2i", 0.1972, 0.0777, 0.9118], ["O", "2i", 0.4024, 0.4144, 0.8322], ["O", "2i", 0.3885, 0.2546, 0.2188], ["O", "2i", 0.3597, 0.6432, 0.4548]], "relaxed_in": "r²SCAN", "starting_structure": "a guess, made by putting other elements into another crystal's structure, and relaxing or resizing it with learned potentials"}, "ground_state": {"method": "r²SCAN", "program": "our DFT code", "energy_above_hull_meV_per_atom": 48, "magnetic_order": "none"}, "notes_on_the_results": {"notes": ["The remaining notes are on the crystal's structure and ground state.", "The crystal's relaxation moved far from the starting structure.", "Another structure of this formula, one built by analogy with a form of Mg₂Te₃O₈, in space group C2/c, lies 27 meV per atom below the crystal."]}, "run_times": {"this_property": ["Our DFT code, r²SCAN single point with Bader charges (26 atoms, 120 k-points): 23 s on 16 vCPUs (AMD EPYC)."]}}